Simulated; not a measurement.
{"formula": "Ag3BiO4", "space_group": "P-43n", "property": "lattice thermal conductivity", "of": {"temperature_K": 300}, "method": {"name": "harmonic phonons by finite displacements in r²SCAN", "program": "Our DFT code for the forces and phonopy 4.13 for the interpolation, with our own scripts for the force constants and sums", "known_error": "In our tests of r²SCAN, 11 of 136 crystals with a measured structure had an imaginary mode, and in 7 crystals whose lowest mode was at 20i to 73i cm⁻¹, VASP's lay within 9 cm⁻¹ of it."}, "notes": ["The electrons are smeared by 0.15 eV, which weakens any anomaly that comes from the Fermi surface.", "In a metal an imaginary mode can depend on the functional: in our test on a compound without moments, one of about 70i cm⁻¹ in r²SCAN was a real 75 in PBEsol.", "The k-points can move a metal's low modes far: in our tests a denser mesh raised one by half in one metal, and made a large imaginary one real in another.", "The vibrations are calculated without spin–orbit coupling, which can shift them with such heavy atoms."], "caution": "Some of these results are doubtful; see the notes after them.", "structure": {"cell": {"a": 6.133}, "sites": [["Ag", "6c", 0.25, 0.5, 0], ["Bi", "2a", 0, 0, 0], ["O", "8e", 0.2209, 0.2209, 0.2209]], "relaxed_in": "r²SCAN", "starting_structure": "a guess, made by putting other elements into another crystal's structure, and relaxing or resizing it with learned potentials"}, "values": {"conductivity_W_per_m_K": null}, "ground_state": {"method": "r²SCAN", "program": "our DFT code", "energy_above_hull_meV_per_atom": 98, "magnetic_order": "none"}, "notes_on_the_results": {"notes": ["No conductivity was calculated, since the Boltzmann equation needs every phonon to be real.", "The imaginary modes weren't calculated again with more k-points, although too few can make one where the bands are steep.", "There are imaginary modes at 3 of the 4 wavevectors that were calculated. The lowest calculated mode is 117i cm⁻¹ at M. It has 96% of its kinetic energy on O. O moves furthest. So the crystal, as calculated, would distort at 0 K, unless zero-point motion prevents it. Heat can make such a structure stable, which harmonic phonons can't show."]}, "run_times": {"this_property": ["Our DFT code, r²SCAN single point (16 atoms, 6×6×6 k-mesh): 28 s on 4 vCPUs (AMD EPYC).", "Our DFT code, r²SCAN single point, 22 runs: from 22 s (16 atoms, 6×6×6 k-mesh) to 85 s (32 atoms, 108 k-points) on 16 vCPUs (AMD EPYC), summing to 21 min.", "phonopy, phonon spectrum and thermal properties from given force constants (16 atoms): 3 s on 4 vCPUs (AMD EPYC).", "phonopy, phonon density of states from given force constants (16 atoms): 2 s on 4 vCPUs (AMD EPYC).", "Together these used 5.5 vCPU-hours."]}}